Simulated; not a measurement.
{"material": "amorphous Al₅₀Si₅₀ oxide", "family": "silicate, aluminate and oxynitride glasses", "design": {"Al": 50, "Mg": 0, "Sr": 0, "La": 0, "Y": 0, "Sc": 0, "Ta": 0, "Ti": 0, "nitrogen": 0}, "nominal_atomic_percent": {"Al": 18.18, "Si": 18.18, "O": 63.64}, "method": "One small cell of this glass, which a learned potential quenched from the melt. r²SCAN in the DFT code relaxed the atoms without spin, in a cell whose volume the potential had set, and HSE06 was run on the result. A gap lies between a cell's highest filled and lowest empty levels at Γ, so tail and defect states count. The formation energy is from the elements' crystals and O₂ and N₂ molecules, with no correction. The quench is many orders of magnitude faster than any real melt's, and the glass has no hydrogen or pores, so a deposited film may be denser or lighter. This composition may crystallise or unmix when it is really melted.", "check_against_measurements": "None of these values has been checked against measurements.", "atoms_in_the_cell": {"Al": 14, "O": 49, "Si": 14}, "shows_crystalline_order": false, "formation_energy_ev_per_atom": -2.97, "r2scan_gap_ev": 4.38, "hse06_gap_ev": 5.491, "relaxation": {"converged": true, "steps": 6, "energy_change_ev": -0.082, "largest_force_left_ev_per_angstrom": 0.035}, "structure_from_the_learned_potential": {"cubic_cell_side_angstrom": 10.157, "positions_angstrom": {"Al": [[1.054, 6.435, 1.135], [7.852, 6.557, 2.124], [7.377, 5.078, 9.316], [5.663, 6.972, 10.046], [2.511, 9.804, 7.667], [7.534, 5.354, 5.23], [4.971, 2.772, 9.226], [4.971, 5.229, 7.32], [2.646, 2.887, 7.385], [0.202, 4.256, 5.818], [5.69, 1.589, 3.764], [1.059, 1.429, 5.227], [8.161, 2.678, 8.621], [0.461, 5.118, 8.723]], "O": [[6.642, 3.453, 9.291], [9.552, 1.275, 5.517], [3.169, 4.902, 5.251], [3.837, 7.897, 2.571], [8.652, 4.339, 6.058], [5.095, 1.108, 9.688], [1.078, 5.457, 6.928], [8.943, 4.39, 8.809], [4.794, 5.504, 3.215], [9.246, 9.128, 9.928], [7.073, 1.668, 4.695], [9.019, 1.655, 9.673], [9.95, 8.449, 5.052], [3.605, 6.287, 7.324], [2.171, 7.412, 5.408], [7.724, 9.628, 5.938], [7.727, 7.042, 5.45], [1.582, 3.504, 8.643], [6.069, 6.022, 8.495], [3.819, 9.108, 8.668], [0.371, 4.923, 4.231], [10.001, 0.704, 1.721], [3.762, 3.516, 0.091], [7.184, 6.173, 0.543], [5.614, 8.783, 0.419], [4.332, 3.582, 7.663], [7.645, 1.812, 7.25], [2.266, 5.814, 2.321], [7.523, 0.254, 1.185], [4.721, 2.985, 4.057], [9.611, 6.051, 1.958], [1.513, 8.091, 1.105], [3.306, 9.966, 1.071], [1.856, 10.014, 5.828], [7.156, 8.088, 2.45], [1.326, 1.818, 3.582], [7.902, 5.212, 3.404], [1.107, 9.004, 8.2], [5.754, 4.98, 5.636], [1.413, 2.941, 6.091], [4.367, 6.222, 0.679], [2.921, 1.282, 7.75], [9.583, 3.312, 2.353], [5.545, 0.181, 2.785], [1.559, 2.52, 1.06], [8.971, 7.959, 7.538], [0.133, 6.768, 9.391], [1.818, 9.215, 3.42], [1.352, 4.991, 0.172]], "Si": [[2.485, 6.07, 6.216], [4.362, 9.877, 9.965], [4.576, 4.527, 4.479], [9.992, 8.255, 8.778], [9.506, 4.758, 3.036], [0.545, 2.075, 2.228], [6.47, 9.405, 1.836], [8.594, 8.268, 5.985], [8.011, 1.092, 5.87], [2.177, 3.577, 0.05], [1.379, 8.722, 4.89], [8.976, 0.401, 0.496], [3.781, 6.298, 2.18], [2.591, 8.828, 2.027]]}}, "structure_relaxed_by_dft": {"cubic_cell_side_angstrom": 10.157, "positions_angstrom": {"Al": [[1.066, 6.441, 1.108], [7.872, 6.576, 2.124], [7.361, 5.058, 9.329], [5.659, 6.985, 10.045], [2.497, 9.821, 7.695], [7.55, 5.36, 5.231], [4.944, 2.751, 9.217], [4.958, 5.22, 7.323], [2.645, 2.882, 7.369], [0.207, 4.243, 5.793], [5.686, 1.593, 3.77], [1.066, 1.424, 5.186], [8.156, 2.65, 8.64], [0.461, 5.102, 8.728]], "O": [[6.628, 3.435, 9.297], [9.552, 1.325, 5.452], [3.173, 4.906, 5.263], [3.824, 7.899, 2.583], [8.661, 4.339, 6.049], [5.093, 1.1, 9.715], [1.074, 5.456, 6.905], [8.929, 4.381, 8.82], [4.779, 5.497, 3.216], [9.257, 9.111, 9.958], [7.062, 1.703, 4.699], [9.04, 1.631, 9.674], [9.974, 8.432, 5.121], [3.591, 6.283, 7.358], [2.218, 7.43, 5.415], [7.746, 9.649, 5.924], [7.731, 7.046, 5.457], [1.573, 3.518, 8.617], [6.06, 6.009, 8.504], [3.789, 9.097, 8.7], [0.376, 4.919, 4.218], [9.984, 0.699, 1.753], [3.739, 3.511, 0.069], [7.194, 6.187, 0.536], [5.592, 8.789, 0.441], [4.339, 3.57, 7.649], [7.664, 1.811, 7.249], [2.271, 5.816, 2.298], [7.519, 0.264, 1.185], [4.693, 2.977, 4.064], [9.625, 6.073, 1.958], [1.549, 8.087, 1.071], [3.294, 9.979, 1.097], [1.88, 10.034, 5.817], [7.146, 8.091, 2.458], [1.367, 1.854, 3.551], [7.923, 5.219, 3.401], [1.083, 9.007, 8.177], [5.755, 4.979, 5.63], [1.429, 2.927, 6.069], [4.384, 6.229, 0.694], [2.948, 1.292, 7.8], [9.614, 3.327, 2.309], [5.553, 0.188, 2.793], [1.557, 2.455, 0.998], [8.925, 7.967, 7.574], [0.151, 6.766, 9.383], [1.777, 9.19, 3.413], [1.311, 4.954, 0.191]], "Si": [[2.487, 6.075, 6.227], [4.336, 9.881, 9.987], [4.565, 4.527, 4.483], [9.983, 8.258, 8.78], [9.53, 4.768, 3.018], [0.56, 2.071, 2.203], [6.466, 9.41, 1.835], [8.589, 8.277, 6.01], [8.024, 1.107, 5.853], [2.157, 3.561, 0.033], [1.387, 8.725, 4.906], [8.986, 0.39, 0.51], [3.777, 6.31, 2.189], [2.587, 8.827, 2.031]]}}, "run_times": ["a learned potential's quench at 7 K/ps in LAMMPS, 4 melts to a run, 4 runs (399 to 404 atoms): 4,184 to 4,229 s each on 4 vCPUs (AMD EPYC).", "a learned potential's quench of 6 small cells in LAMMPS (77 atoms): 222 s on 4 vCPUs (AMD EPYC).", "r²SCAN relaxation, 6 runs (77 atoms): 13 to 44 s each on 16 vCPUs (AMD EPYC).", "r²SCAN single point, 6 runs (77 atoms): 6 to 14 s each on 16 vCPUs (AMD EPYC, Intel Xeon).", "HSE06 single point, 6 runs (77 atoms): 20 to 66 s each on 16 vCPUs (AMD EPYC)."]}